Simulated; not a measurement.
{"series": "Thermal ALD from [Cu(iPr-amd)]2 and AlI3 and then H2", "what_changes": "the film or its face", "about": "These values are gathered from the members' own records, and the series may have further members that aren't given here. A pair of members is compared in the methods that have both. The methods disagree on it if two put it in opposite orders, each by more than any stated margin, and it's otherwise too close to tell if one is within that margin. Signs are counted likewise. A percentage is null where the mean size is within the margin. Agreement between methods doesn't show that they're right.", "quantities": [{"quantity": "the lowest temperature at which the precursor by itself goes on depositing its metal, or a carbide, nitride, oxide or phosphide of it, in K", "methods_and_checks": ["Our own mean-field simulations of thermal ALD on one face of the film, every 25 °C from 50 to 650 °C, with rate constants from plane-wave DFT: rev-vdW-DF2's structures and vibrations, and each functional's single points. Doses are 10 Pa of the precursor for 2 s and 100 Pa of each co-reactant for 10 s. optB88-vdW is close kin to rev-vdW-DF2, and RPBE has no dispersion, which can give a molecule a false barrier to landing. The model has only the film's own surface and buries free carbon only where a quantity says so, so it can miss the decomposition that ends a real window. It assumes that by-products never return, so that an uphill cycle can run, that a dose of Si or B limits itself, and that just one layer of a compound film can react in a cycle, and mixes freely. It also assumes that H and a co-reactant's own species don't crowd the precursor's, though in DFT's layers they do. Many windows rest on that, so a note gives rev-vdW-DF2's value with shared crowding where it differs. Each cycle has its own list of steps, whose choice can change a carbon-bearing precursor's growth hundreds of times, and decide whether there is any. A full layer can jam, since a step's products need their whole size in it, which can give a false lack of growth. Growth can be very sensitive to those sizes: making one residue 7% smaller cut one cycle's a hundredfold, and giving fragments that differ only in H their own sizes, in place of one, moved some onsets by over 200 K, in several functionals alike. Growth counts as the film's where it's near its composition, the precursor doesn't go on depositing with its residues, and no one foreign solid stays favoured, with over one atom a nm² of its foreign elements on the face, through all the doses (in unlimited growth, the precursor's) of the last cycle, or of most of the last ones where they swing. One usually is after some dose, so a real film may be impure. Growth doesn't count as self-limited where a longer dose of the precursor, or of a co-reactant with Al or Zn, was found to raise the deposit steeply, to several layers. All four functionals put every checked deposition from a halide, a carbonyl or RuO4 too far uphill, by about half of its enthalpy's mean size, so a lack of growth, or etching, may be false even where they agree. This model missed our pass mark against published processes (70% of each outcome right, and temperatures within 50 K, better than guessing their median and 75% in order). So did an earlier version, whose cases guided its changes. It ran at its own doses, on flat faces, and is fitted to no case, but wasn't built blind to any. Growth counted, self-limited or not, at any temperature that the paper tried, unless one foreign solid stayed favoured. The figures are rev-vdW-DF2's. Its new cases are too few for a pass. Of 6 processes that grew the metal, it grew it in 3, but all of those are just old cases with one more dose. In 6 that grew an oxide or a nitride, it grew no metal, but nothing else either. For 7 precursors, its temperatures of decomposition were a mean 219 K from the published ones (42% of the absolute temperature; +162 K with its sign), or 120 K (23%; +40 K) if their carbon can become graphite, against 85 K for guessing their median. Many of the published ones are only upper bounds, and one is disputed. On the old cases, which are no test of the changes, it grew the metal in 19 of the 24 that did (RPBE in 4, and rev-vdW-DF2 in 2 if every adsorbate crowds every other), and wrongly in 3 of the 11 that didn't. It was off by 78 K (16%; +58 K) in 18 lowest reported temperatures of growth, against 47 K for guessing, and by 267 K (50%; +255 K) in 8 of decomposition, or 126 K (24%; +37 K) with graphite, against 86 K. Temperatures outside 50 to 650 °C count as those ends, and without graphite 9 of the 15 precursors didn't decompose below 650 °C. Most of the processes that grew the metal burn the ligands of Ru, Rh or Ir, and none confirms the model's growth from a chloride, or of a silicide or an aluminide. The model also missed our pass mark on published processes for Co, Cu, Ni, Pt, W and four nitrides, with no silicide or aluminide among them. They were listed beforehand, but the model was then changed after runs on closely related cycles, and a few weren't calculated. In rev-vdW-DF2 it grew the metal in 13 of 15 that did (7 if every adsorbate crowds every other, and 4 in RPBE), though two of those were only a Cu precursor's own decomposition. The count stayed at 13 until more of nitrogen's steps were added, which made it 14, but that came after these results had been seen, so the gain is no test. It grew the metal in just 2 of 12 more that had been set aside as poorer tests. It grew a conducting nitride in 2 of 10 that did, and only from 450 °C. Of 28 that gave an oxide, another nitride or nothing, it wrongly grew the conductor in 11 (4 with that crowding), and nothing in 14. With O₂ or O₃ as the only co-reactant, all 12 processes of Co, Cu, Ni and W really gave oxides, but it gave the metal in 7. It was off by a mean 122 K (23% of the absolute temperature; +89 K with its sign) in 11 lowest reported temperatures of growth, most of all on the nitrides, against 79 K for guessing their median. In 11 temperatures of decomposition, many only bounds and none on Cu or Ni, it was off by 264 K (51%; +264 K), or 135 K (26%; +84 K) with graphite, against 66 K. Those figures count as 650 °C the 2 that didn't grow below that, and the 7 that didn't decompose (1 with graphite)."], "members": [{"member": "η₂-CuAl(001)", "note": "Any metal from the precursor by itself grows at this compound face's rates, though it would soon cover the face, so such growth may be false. As the precursor lands, a ligand already lets go of much of its hold on the metal, so its binding includes that, and its first barriers aren't those of the whole molecule. Whether a search finds such a form is partly chance, and can make similar precursors' binding differ by over 2 eV. The precursor's carbon has no sink in the model's main runs, so any that stays shuts the face, and limits the growth by assumption. A lack of deposition by the precursor alone, or a window's upper end, is therefore no sign that it's stable. In the other limit, if its carbon can also become graphite with no barrier, which may be too easy, the precursor alone first goes on depositing at 525 °C in rev-vdW-DF2. Only bare C atoms and chains become graphite, so any other fragments can jam the face, and delay that by over 100 K.", "rev-vdW-DF2": 823.0, "r²SCAN+rVV10": 823.0, "optB88-vdW": 848.0, "RPBE": 723.0}, {"member": "θ-CuAl₂(001)", "note": "No temperature can be given in rev-vdW-DF2, r²SCAN+rVV10, optB88-vdW and RPBE. As the precursor lands, a ligand already lets go of much of its hold on the metal, so its binding includes that, and its first barriers aren't those of the whole molecule. Whether a search finds such a form is partly chance, and can make similar precursors' binding differ by over 2 eV. The precursor's carbon has no sink in the model's main runs, so any that stays shuts the face, and limits the growth by assumption. A lack of deposition by the precursor alone, or a window's upper end, is therefore no sign that it's stable. In the other limit, if its carbon can also become graphite with no barrier, which may be too easy, the precursor alone still stops up to 650 °C in rev-vdW-DF2. Other residues, or fragments that don't reach bare C, can still shut the face, so that is no sign of stability either. Near or below the simulated amounts of Cu* and N*, DFT's layers rebuild the face or react, so their saturation is unsure, and a real face may go on reacting."}, {"member": "θ-CuAl₂(101)", "note": "With shared crowding, 648 K. Any metal from the precursor by itself grows at this compound face's rates, though it would soon cover the face, so such growth may be false. At 325 °C in r²SCAN+rVV10 the deposit rises in step with the precursor's dose, though the precursor alone deposits almost nothing. That run has only the shared steps, and may crowd the precursor's own O, N or Si differently, so either result may be false. As the precursor lands, a ligand already lets go of much of its hold on the metal, so its binding includes that, and its first barriers aren't those of the whole molecule. Whether a search finds such a form is partly chance, and can make similar precursors' binding differ by over 2 eV. The precursor's carbon has no sink in the model's main runs, so any that stays shuts the face, and limits the growth by assumption. A lack of deposition by the precursor alone, or a window's upper end, is therefore no sign that it's stable. In the other limit, if its carbon can also become graphite with no barrier, which may be too easy, the precursor alone first goes on depositing at 400 °C in rev-vdW-DF2. Only bare C atoms and chains become graphite, so any other fragments can jam the face, and delay that by over 100 K. Near or below the simulated amounts of Cu*, C* and N*, DFT's layers rebuild the face or react, so their saturation is unsure, and a real face may go on reacting.", "rev-vdW-DF2": 598.0, "r²SCAN+rVV10": 498.0, "optB88-vdW": 623.0, "RPBE": 523.0}], "agreement": {"margin": 25.0, "all methods but RPBE": {"on_each_member's_sign": {"agree": 2, "disagree": 0}, "on_each_pair's_order": {"agree": 1, "disagree": 0}}, "all methods": {"on_each_member's_sign": {"agree": 2, "disagree": 0}, "on_each_pair's_order": {"agree": 1, "disagree": 0}}, "r²SCAN+rVV10 against rev-vdW-DF2": {"on_each_member's_sign": {"agree": 2, "disagree": 0}, "on_each_pair's_order": {"agree": 1, "disagree": 0}, "mean_difference": -50.0, "mean_absolute_difference_as_percent_of_the_mean_size": 7.0, "mean_absolute_difference_in_changes_between_members_as_percent_of_their_mean_size": 44.4}, "optB88-vdW against rev-vdW-DF2": {"on_each_member's_sign": {"agree": 2, "disagree": 0}, "on_each_pair's_order": {"agree": 1, "disagree": 0}, "mean_difference": 25.0, "mean_absolute_difference_as_percent_of_the_mean_size": 3.5, "mean_absolute_difference_in_changes_between_members_as_percent_of_their_mean_size": 0.0}, "RPBE against rev-vdW-DF2": {"on_each_member's_sign": {"agree": 2, "disagree": 0}, "on_each_pair's_order": {"agree": 1, "disagree": 0}, "mean_difference": -87.5, "mean_absolute_difference_as_percent_of_the_mean_size": 12.3, "mean_absolute_difference_in_changes_between_members_as_percent_of_their_mean_size": 11.1}}}, {"quantity": "the lowest temperature at which one dose of the precursor by itself leaves a C atom a nm² in broken ligands, in K", "methods_and_checks": ["Our own mean-field simulations of thermal ALD on one face of the film, every 25 °C from 50 to 650 °C, with rate constants from plane-wave DFT: rev-vdW-DF2's structures and vibrations, and each functional's single points. Doses are 10 Pa of the precursor for 2 s and 100 Pa of each co-reactant for 10 s. optB88-vdW is close kin to rev-vdW-DF2, and RPBE has no dispersion, which can give a molecule a false barrier to landing. The model has only the film's own surface and buries free carbon only where a quantity says so, so it can miss the decomposition that ends a real window. It assumes that by-products never return, so that an uphill cycle can run, that a dose of Si or B limits itself, and that just one layer of a compound film can react in a cycle, and mixes freely. It also assumes that H and a co-reactant's own species don't crowd the precursor's, though in DFT's layers they do. Many windows rest on that, so a note gives rev-vdW-DF2's value with shared crowding where it differs. Each cycle has its own list of steps, whose choice can change a carbon-bearing precursor's growth hundreds of times, and decide whether there is any. A full layer can jam, since a step's products need their whole size in it, which can give a false lack of growth. Growth can be very sensitive to those sizes: making one residue 7% smaller cut one cycle's a hundredfold, and giving fragments that differ only in H their own sizes, in place of one, moved some onsets by over 200 K, in several functionals alike. Growth counts as the film's where it's near its composition, the precursor doesn't go on depositing with its residues, and no one foreign solid stays favoured, with over one atom a nm² of its foreign elements on the face, through all the doses (in unlimited growth, the precursor's) of the last cycle, or of most of the last ones where they swing. One usually is after some dose, so a real film may be impure. Growth doesn't count as self-limited where a longer dose of the precursor, or of a co-reactant with Al or Zn, was found to raise the deposit steeply, to several layers. All four functionals put every checked deposition from a halide, a carbonyl or RuO4 too far uphill, by about half of its enthalpy's mean size, so a lack of growth, or etching, may be false even where they agree. This model missed our pass mark against published processes (70% of each outcome right, and temperatures within 50 K, better than guessing their median and 75% in order). So did an earlier version, whose cases guided its changes. It ran at its own doses, on flat faces, and is fitted to no case, but wasn't built blind to any. Growth counted, self-limited or not, at any temperature that the paper tried, unless one foreign solid stayed favoured. The figures are rev-vdW-DF2's. Its new cases are too few for a pass. Of 6 processes that grew the metal, it grew it in 3, but all of those are just old cases with one more dose. In 6 that grew an oxide or a nitride, it grew no metal, but nothing else either. For 7 precursors, its temperatures of decomposition were a mean 219 K from the published ones (42% of the absolute temperature; +162 K with its sign), or 120 K (23%; +40 K) if their carbon can become graphite, against 85 K for guessing their median. Many of the published ones are only upper bounds, and one is disputed. On the old cases, which are no test of the changes, it grew the metal in 19 of the 24 that did (RPBE in 4, and rev-vdW-DF2 in 2 if every adsorbate crowds every other), and wrongly in 3 of the 11 that didn't. It was off by 78 K (16%; +58 K) in 18 lowest reported temperatures of growth, against 47 K for guessing, and by 267 K (50%; +255 K) in 8 of decomposition, or 126 K (24%; +37 K) with graphite, against 86 K. Temperatures outside 50 to 650 °C count as those ends, and without graphite 9 of the 15 precursors didn't decompose below 650 °C. Most of the processes that grew the metal burn the ligands of Ru, Rh or Ir, and none confirms the model's growth from a chloride, or of a silicide or an aluminide. The model also missed our pass mark on published processes for Co, Cu, Ni, Pt, W and four nitrides, with no silicide or aluminide among them. They were listed beforehand, but the model was then changed after runs on closely related cycles, and a few weren't calculated. In rev-vdW-DF2 it grew the metal in 13 of 15 that did (7 if every adsorbate crowds every other, and 4 in RPBE), though two of those were only a Cu precursor's own decomposition. The count stayed at 13 until more of nitrogen's steps were added, which made it 14, but that came after these results had been seen, so the gain is no test. It grew the metal in just 2 of 12 more that had been set aside as poorer tests. It grew a conducting nitride in 2 of 10 that did, and only from 450 °C. Of 28 that gave an oxide, another nitride or nothing, it wrongly grew the conductor in 11 (4 with that crowding), and nothing in 14. With O₂ or O₃ as the only co-reactant, all 12 processes of Co, Cu, Ni and W really gave oxides, but it gave the metal in 7. It was off by a mean 122 K (23% of the absolute temperature; +89 K with its sign) in 11 lowest reported temperatures of growth, most of all on the nitrides, against 79 K for guessing their median. In 11 temperatures of decomposition, many only bounds and none on Cu or Ni, it was off by 264 K (51%; +264 K), or 135 K (26%; +84 K) with graphite, against 66 K. Those figures count as 650 °C the 2 that didn't grow below that, and the 7 that didn't decompose (1 with graphite)."], "members": [{"member": "η₂-CuAl(001)", "note": "Any metal from the precursor by itself grows at this compound face's rates, though it would soon cover the face, so such growth may be false. As the precursor lands, a ligand already lets go of much of its hold on the metal, so its binding includes that, and its first barriers aren't those of the whole molecule. Whether a search finds such a form is partly chance, and can make similar precursors' binding differ by over 2 eV. The precursor's carbon has no sink in the model's main runs, so any that stays shuts the face, and limits the growth by assumption. A lack of deposition by the precursor alone, or a window's upper end, is therefore no sign that it's stable. In the other limit, if its carbon can also become graphite with no barrier, which may be too easy, the precursor alone first goes on depositing at 525 °C in rev-vdW-DF2. Only bare C atoms and chains become graphite, so any other fragments can jam the face, and delay that by over 100 K.", "rev-vdW-DF2": 373.0, "r²SCAN+rVV10": 373.0, "optB88-vdW": 348.0, "RPBE": 498.0}, {"member": "θ-CuAl₂(001)", "note": "Perhaps lower in rev-vdW-DF2, r²SCAN+rVV10, optB88-vdW and RPBE. As the precursor lands, a ligand already lets go of much of its hold on the metal, so its binding includes that, and its first barriers aren't those of the whole molecule. Whether a search finds such a form is partly chance, and can make similar precursors' binding differ by over 2 eV. The precursor's carbon has no sink in the model's main runs, so any that stays shuts the face, and limits the growth by assumption. A lack of deposition by the precursor alone, or a window's upper end, is therefore no sign that it's stable. In the other limit, if its carbon can also become graphite with no barrier, which may be too easy, the precursor alone still stops up to 650 °C in rev-vdW-DF2. Other residues, or fragments that don't reach bare C, can still shut the face, so that is no sign of stability either. Near or below the simulated amounts of Cu* and N*, DFT's layers rebuild the face or react, so their saturation is unsure, and a real face may go on reacting.", "rev-vdW-DF2": 323.0, "r²SCAN+rVV10": 323.0, "optB88-vdW": 323.0, "RPBE": 323.0}, {"member": "θ-CuAl₂(101)", "note": "With shared crowding, 498 K. Any metal from the precursor by itself grows at this compound face's rates, though it would soon cover the face, so such growth may be false. At 325 °C in r²SCAN+rVV10 the deposit rises in step with the precursor's dose, though the precursor alone deposits almost nothing. That run has only the shared steps, and may crowd the precursor's own O, N or Si differently, so either result may be false. As the precursor lands, a ligand already lets go of much of its hold on the metal, so its binding includes that, and its first barriers aren't those of the whole molecule. Whether a search finds such a form is partly chance, and can make similar precursors' binding differ by over 2 eV. The precursor's carbon has no sink in the model's main runs, so any that stays shuts the face, and limits the growth by assumption. A lack of deposition by the precursor alone, or a window's upper end, is therefore no sign that it's stable. In the other limit, if its carbon can also become graphite with no barrier, which may be too easy, the precursor alone first goes on depositing at 400 °C in rev-vdW-DF2. Only bare C atoms and chains become graphite, so any other fragments can jam the face, and delay that by over 100 K. Near or below the simulated amounts of Cu*, C* and N*, DFT's layers rebuild the face or react, so their saturation is unsure, and a real face may go on reacting.", "rev-vdW-DF2": 398.0, "r²SCAN+rVV10": 423.0, "optB88-vdW": 398.0, "RPBE": 448.0}], "agreement": {"margin": 25.0, "all methods but RPBE": {"on_each_member's_sign": {"agree": 3, "disagree": 0}, "on_each_pair's_order": {"agree": 1, "disagree": 0, "too_close_to_tell": 2}}, "all methods": {"on_each_member's_sign": {"agree": 3, "disagree": 0}, "on_each_pair's_order": {"agree": 1, "disagree": 1, "too_close_to_tell": 1}}, "r²SCAN+rVV10 against rev-vdW-DF2": {"on_each_member's_sign": {"agree": 3, "disagree": 0}, "on_each_pair's_order": {"agree": 2, "disagree": 0, "too_close_to_tell": 1}, "mean_difference": 8.33, "mean_absolute_difference_as_percent_of_the_mean_size": 2.3, "mean_absolute_difference_in_changes_between_members_as_percent_of_their_mean_size": 33.3}, "optB88-vdW against rev-vdW-DF2": {"on_each_member's_sign": {"agree": 3, "disagree": 0}, "on_each_pair's_order": {"agree": 1, "disagree": 0, "too_close_to_tell": 2}, "mean_difference": -8.33, "mean_absolute_difference_as_percent_of_the_mean_size": 2.3, "mean_absolute_difference_in_changes_between_members_as_percent_of_their_mean_size": 33.3}, "RPBE against rev-vdW-DF2": {"on_each_member's_sign": {"agree": 3, "disagree": 0}, "on_each_pair's_order": {"agree": 2, "disagree": 0, "too_close_to_tell": 1}, "mean_difference": 58.3, "mean_absolute_difference_as_percent_of_the_mean_size": 16.0, "mean_absolute_difference_in_changes_between_members_as_percent_of_their_mean_size": 166.7}}}, {"quantity": "the lowest temperature at which the precursor by itself goes on depositing if its carbon can also become graphite with no barrier, in K", "methods_and_checks": ["Our own mean-field simulations of thermal ALD on one face of the film, every 25 °C from 50 to 650 °C, with rate constants from plane-wave DFT: rev-vdW-DF2's structures and vibrations, and each functional's single points. Doses are 10 Pa of the precursor for 2 s and 100 Pa of each co-reactant for 10 s. optB88-vdW is close kin to rev-vdW-DF2, and RPBE has no dispersion, which can give a molecule a false barrier to landing. The model has only the film's own surface and buries free carbon only where a quantity says so, so it can miss the decomposition that ends a real window. It assumes that by-products never return, so that an uphill cycle can run, that a dose of Si or B limits itself, and that just one layer of a compound film can react in a cycle, and mixes freely. It also assumes that H and a co-reactant's own species don't crowd the precursor's, though in DFT's layers they do. Many windows rest on that, so a note gives rev-vdW-DF2's value with shared crowding where it differs. Each cycle has its own list of steps, whose choice can change a carbon-bearing precursor's growth hundreds of times, and decide whether there is any. A full layer can jam, since a step's products need their whole size in it, which can give a false lack of growth. Growth can be very sensitive to those sizes: making one residue 7% smaller cut one cycle's a hundredfold, and giving fragments that differ only in H their own sizes, in place of one, moved some onsets by over 200 K, in several functionals alike. Growth counts as the film's where it's near its composition, the precursor doesn't go on depositing with its residues, and no one foreign solid stays favoured, with over one atom a nm² of its foreign elements on the face, through all the doses (in unlimited growth, the precursor's) of the last cycle, or of most of the last ones where they swing. One usually is after some dose, so a real film may be impure. Growth doesn't count as self-limited where a longer dose of the precursor, or of a co-reactant with Al or Zn, was found to raise the deposit steeply, to several layers. All four functionals put every checked deposition from a halide, a carbonyl or RuO4 too far uphill, by about half of its enthalpy's mean size, so a lack of growth, or etching, may be false even where they agree. This model missed our pass mark against published processes (70% of each outcome right, and temperatures within 50 K, better than guessing their median and 75% in order). So did an earlier version, whose cases guided its changes. It ran at its own doses, on flat faces, and is fitted to no case, but wasn't built blind to any. Growth counted, self-limited or not, at any temperature that the paper tried, unless one foreign solid stayed favoured. The figures are rev-vdW-DF2's. Its new cases are too few for a pass. Of 6 processes that grew the metal, it grew it in 3, but all of those are just old cases with one more dose. In 6 that grew an oxide or a nitride, it grew no metal, but nothing else either. For 7 precursors, its temperatures of decomposition were a mean 219 K from the published ones (42% of the absolute temperature; +162 K with its sign), or 120 K (23%; +40 K) if their carbon can become graphite, against 85 K for guessing their median. Many of the published ones are only upper bounds, and one is disputed. On the old cases, which are no test of the changes, it grew the metal in 19 of the 24 that did (RPBE in 4, and rev-vdW-DF2 in 2 if every adsorbate crowds every other), and wrongly in 3 of the 11 that didn't. It was off by 78 K (16%; +58 K) in 18 lowest reported temperatures of growth, against 47 K for guessing, and by 267 K (50%; +255 K) in 8 of decomposition, or 126 K (24%; +37 K) with graphite, against 86 K. Temperatures outside 50 to 650 °C count as those ends, and without graphite 9 of the 15 precursors didn't decompose below 650 °C. Most of the processes that grew the metal burn the ligands of Ru, Rh or Ir, and none confirms the model's growth from a chloride, or of a silicide or an aluminide. The model also missed our pass mark on published processes for Co, Cu, Ni, Pt, W and four nitrides, with no silicide or aluminide among them. They were listed beforehand, but the model was then changed after runs on closely related cycles, and a few weren't calculated. In rev-vdW-DF2 it grew the metal in 13 of 15 that did (7 if every adsorbate crowds every other, and 4 in RPBE), though two of those were only a Cu precursor's own decomposition. The count stayed at 13 until more of nitrogen's steps were added, which made it 14, but that came after these results had been seen, so the gain is no test. It grew the metal in just 2 of 12 more that had been set aside as poorer tests. It grew a conducting nitride in 2 of 10 that did, and only from 450 °C. Of 28 that gave an oxide, another nitride or nothing, it wrongly grew the conductor in 11 (4 with that crowding), and nothing in 14. With O₂ or O₃ as the only co-reactant, all 12 processes of Co, Cu, Ni and W really gave oxides, but it gave the metal in 7. It was off by a mean 122 K (23% of the absolute temperature; +89 K with its sign) in 11 lowest reported temperatures of growth, most of all on the nitrides, against 79 K for guessing their median. In 11 temperatures of decomposition, many only bounds and none on Cu or Ni, it was off by 264 K (51%; +264 K), or 135 K (26%; +84 K) with graphite, against 66 K. Those figures count as 650 °C the 2 that didn't grow below that, and the 7 that didn't decompose (1 with graphite)."], "members": [{"member": "η₂-CuAl(001)", "note": "With shared crowding, 823 K. Any metal from the precursor by itself grows at this compound face's rates, though it would soon cover the face, so such growth may be false. As the precursor lands, a ligand already lets go of much of its hold on the metal, so its binding includes that, and its first barriers aren't those of the whole molecule. Whether a search finds such a form is partly chance, and can make similar precursors' binding differ by over 2 eV. The precursor's carbon has no sink in the model's main runs, so any that stays shuts the face, and limits the growth by assumption. A lack of deposition by the precursor alone, or a window's upper end, is therefore no sign that it's stable. In the other limit, if its carbon can also become graphite with no barrier, which may be too easy, the precursor alone first goes on depositing at 525 °C in rev-vdW-DF2. Only bare C atoms and chains become graphite, so any other fragments can jam the face, and delay that by over 100 K.", "rev-vdW-DF2": 798.0, "r²SCAN+rVV10": 823.0, "optB88-vdW": 773.0, "RPBE": 723.0}, {"member": "θ-CuAl₂(001)", "note": "No temperature can be given in rev-vdW-DF2, r²SCAN+rVV10, optB88-vdW and RPBE. As the precursor lands, a ligand already lets go of much of its hold on the metal, so its binding includes that, and its first barriers aren't those of the whole molecule. Whether a search finds such a form is partly chance, and can make similar precursors' binding differ by over 2 eV. The precursor's carbon has no sink in the model's main runs, so any that stays shuts the face, and limits the growth by assumption. A lack of deposition by the precursor alone, or a window's upper end, is therefore no sign that it's stable. In the other limit, if its carbon can also become graphite with no barrier, which may be too easy, the precursor alone still stops up to 650 °C in rev-vdW-DF2. Other residues, or fragments that don't reach bare C, can still shut the face, so that is no sign of stability either. Near or below the simulated amounts of Cu* and N*, DFT's layers rebuild the face or react, so their saturation is unsure, and a real face may go on reacting."}, {"member": "θ-CuAl₂(101)", "note": "With shared crowding, 698 K. Any metal from the precursor by itself grows at this compound face's rates, though it would soon cover the face, so such growth may be false. At 325 °C in r²SCAN+rVV10 the deposit rises in step with the precursor's dose, though the precursor alone deposits almost nothing. That run has only the shared steps, and may crowd the precursor's own O, N or Si differently, so either result may be false. As the precursor lands, a ligand already lets go of much of its hold on the metal, so its binding includes that, and its first barriers aren't those of the whole molecule. Whether a search finds such a form is partly chance, and can make similar precursors' binding differ by over 2 eV. The precursor's carbon has no sink in the model's main runs, so any that stays shuts the face, and limits the growth by assumption. A lack of deposition by the precursor alone, or a window's upper end, is therefore no sign that it's stable. In the other limit, if its carbon can also become graphite with no barrier, which may be too easy, the precursor alone first goes on depositing at 400 °C in rev-vdW-DF2. Only bare C atoms and chains become graphite, so any other fragments can jam the face, and delay that by over 100 K. Near or below the simulated amounts of Cu*, C* and N*, DFT's layers rebuild the face or react, so their saturation is unsure, and a real face may go on reacting.", "rev-vdW-DF2": 673.0, "r²SCAN+rVV10": 498.0, "optB88-vdW": 723.0, "RPBE": 523.0}], "agreement": {"margin": 25.0, "all methods but RPBE": {"on_each_member's_sign": {"agree": 2, "disagree": 0}, "on_each_pair's_order": {"agree": 1, "disagree": 0}}, "all methods": {"on_each_member's_sign": {"agree": 2, "disagree": 0}, "on_each_pair's_order": {"agree": 1, "disagree": 0}}, "r²SCAN+rVV10 against rev-vdW-DF2": {"on_each_member's_sign": {"agree": 2, "disagree": 0}, "on_each_pair's_order": {"agree": 1, "disagree": 0}, "mean_difference": -75.0, "mean_absolute_difference_as_percent_of_the_mean_size": 13.6, "mean_absolute_difference_in_changes_between_members_as_percent_of_their_mean_size": 160.0}, "optB88-vdW against rev-vdW-DF2": {"on_each_member's_sign": {"agree": 2, "disagree": 0}, "on_each_pair's_order": {"agree": 1, "disagree": 0}, "mean_difference": 12.5, "mean_absolute_difference_as_percent_of_the_mean_size": 5.1, "mean_absolute_difference_in_changes_between_members_as_percent_of_their_mean_size": 60.0}, "RPBE against rev-vdW-DF2": {"on_each_member's_sign": {"agree": 2, "disagree": 0}, "on_each_pair's_order": {"agree": 1, "disagree": 0}, "mean_difference": -112.0, "mean_absolute_difference_as_percent_of_the_mean_size": 15.3, "mean_absolute_difference_in_changes_between_members_as_percent_of_their_mean_size": 60.0}}}, {"quantity": "the width of the film's window of self-limited growth up to 400 °C, in K (25 for each temperature in it)", "methods_and_checks": ["Our own mean-field simulations of thermal ALD on one face of the film, every 25 °C from 50 to 650 °C, with rate constants from plane-wave DFT: rev-vdW-DF2's structures and vibrations, and each functional's single points. Doses are 10 Pa of the precursor for 2 s and 100 Pa of each co-reactant for 10 s. optB88-vdW is close kin to rev-vdW-DF2, and RPBE has no dispersion, which can give a molecule a false barrier to landing. The model has only the film's own surface and buries free carbon only where a quantity says so, so it can miss the decomposition that ends a real window. It assumes that by-products never return, so that an uphill cycle can run, that a dose of Si or B limits itself, and that just one layer of a compound film can react in a cycle, and mixes freely. It also assumes that H and a co-reactant's own species don't crowd the precursor's, though in DFT's layers they do. Many windows rest on that, so a note gives rev-vdW-DF2's value with shared crowding where it differs. Each cycle has its own list of steps, whose choice can change a carbon-bearing precursor's growth hundreds of times, and decide whether there is any. A full layer can jam, since a step's products need their whole size in it, which can give a false lack of growth. Growth can be very sensitive to those sizes: making one residue 7% smaller cut one cycle's a hundredfold, and giving fragments that differ only in H their own sizes, in place of one, moved some onsets by over 200 K, in several functionals alike. Growth counts as the film's where it's near its composition, the precursor doesn't go on depositing with its residues, and no one foreign solid stays favoured, with over one atom a nm² of its foreign elements on the face, through all the doses (in unlimited growth, the precursor's) of the last cycle, or of most of the last ones where they swing. One usually is after some dose, so a real film may be impure. Growth doesn't count as self-limited where a longer dose of the precursor, or of a co-reactant with Al or Zn, was found to raise the deposit steeply, to several layers. All four functionals put every checked deposition from a halide, a carbonyl or RuO4 too far uphill, by about half of its enthalpy's mean size, so a lack of growth, or etching, may be false even where they agree. This model missed our pass mark against published processes (70% of each outcome right, and temperatures within 50 K, better than guessing their median and 75% in order). So did an earlier version, whose cases guided its changes. It ran at its own doses, on flat faces, and is fitted to no case, but wasn't built blind to any. Growth counted, self-limited or not, at any temperature that the paper tried, unless one foreign solid stayed favoured. The figures are rev-vdW-DF2's. Its new cases are too few for a pass. Of 6 processes that grew the metal, it grew it in 3, but all of those are just old cases with one more dose. In 6 that grew an oxide or a nitride, it grew no metal, but nothing else either. For 7 precursors, its temperatures of decomposition were a mean 219 K from the published ones (42% of the absolute temperature; +162 K with its sign), or 120 K (23%; +40 K) if their carbon can become graphite, against 85 K for guessing their median. Many of the published ones are only upper bounds, and one is disputed. On the old cases, which are no test of the changes, it grew the metal in 19 of the 24 that did (RPBE in 4, and rev-vdW-DF2 in 2 if every adsorbate crowds every other), and wrongly in 3 of the 11 that didn't. It was off by 78 K (16%; +58 K) in 18 lowest reported temperatures of growth, against 47 K for guessing, and by 267 K (50%; +255 K) in 8 of decomposition, or 126 K (24%; +37 K) with graphite, against 86 K. Temperatures outside 50 to 650 °C count as those ends, and without graphite 9 of the 15 precursors didn't decompose below 650 °C. Most of the processes that grew the metal burn the ligands of Ru, Rh or Ir, and none confirms the model's growth from a chloride, or of a silicide or an aluminide. The model also missed our pass mark on published processes for Co, Cu, Ni, Pt, W and four nitrides, with no silicide or aluminide among them. They were listed beforehand, but the model was then changed after runs on closely related cycles, and a few weren't calculated. In rev-vdW-DF2 it grew the metal in 13 of 15 that did (7 if every adsorbate crowds every other, and 4 in RPBE), though two of those were only a Cu precursor's own decomposition. The count stayed at 13 until more of nitrogen's steps were added, which made it 14, but that came after these results had been seen, so the gain is no test. It grew the metal in just 2 of 12 more that had been set aside as poorer tests. It grew a conducting nitride in 2 of 10 that did, and only from 450 °C. Of 28 that gave an oxide, another nitride or nothing, it wrongly grew the conductor in 11 (4 with that crowding), and nothing in 14. With O₂ or O₃ as the only co-reactant, all 12 processes of Co, Cu, Ni and W really gave oxides, but it gave the metal in 7. It was off by a mean 122 K (23% of the absolute temperature; +89 K with its sign) in 11 lowest reported temperatures of growth, most of all on the nitrides, against 79 K for guessing their median. In 11 temperatures of decomposition, many only bounds and none on Cu or Ni, it was off by 264 K (51%; +264 K), or 135 K (26%; +84 K) with graphite, against 66 K. Those figures count as 650 °C the 2 that didn't grow below that, and the 7 that didn't decompose (1 with graphite)."], "members": [{"member": "η₂-CuAl(001)", "note": "Any metal from the precursor by itself grows at this compound face's rates, though it would soon cover the face, so such growth may be false. As the precursor lands, a ligand already lets go of much of its hold on the metal, so its binding includes that, and its first barriers aren't those of the whole molecule. Whether a search finds such a form is partly chance, and can make similar precursors' binding differ by over 2 eV. The precursor's carbon has no sink in the model's main runs, so any that stays shuts the face, and limits the growth by assumption. A lack of deposition by the precursor alone, or a window's upper end, is therefore no sign that it's stable. In the other limit, if its carbon can also become graphite with no barrier, which may be too easy, the precursor alone first goes on depositing at 525 °C in rev-vdW-DF2. Only bare C atoms and chains become graphite, so any other fragments can jam the face, and delay that by over 100 K. Up to 400 °C the film is etched as CuI in only some functionals (350 to 400 °C in RPBE), so that may be their error. At 350 °C that gas's vapour pressure is about 1e-5 Pa in rev-vdW-DF2, 1e-9 Pa in r²SCAN+rVV10, 1e-6 Pa in optB88-vdW and 1e2 Pa in RPBE.", "rev-vdW-DF2": 0.0, "r²SCAN+rVV10": 0.0, "optB88-vdW": 0.0, "RPBE": 0.0}, {"member": "θ-CuAl₂(001)", "note": "As the precursor lands, a ligand already lets go of much of its hold on the metal, so its binding includes that, and its first barriers aren't those of the whole molecule. Whether a search finds such a form is partly chance, and can make similar precursors' binding differ by over 2 eV. The precursor's carbon has no sink in the model's main runs, so any that stays shuts the face, and limits the growth by assumption. A lack of deposition by the precursor alone, or a window's upper end, is therefore no sign that it's stable. In the other limit, if its carbon can also become graphite with no barrier, which may be too easy, the precursor alone still stops up to 650 °C in rev-vdW-DF2. Other residues, or fragments that don't reach bare C, can still shut the face, so that is no sign of stability either. Up to 400 °C the film is etched as CuI in only some functionals (350 to 400 °C in RPBE), so that may be their error. At 350 °C that gas's vapour pressure is about 1e-5 Pa in rev-vdW-DF2, 1e-9 Pa in r²SCAN+rVV10, 1e-6 Pa in optB88-vdW and 1e2 Pa in RPBE. Near or below the simulated amounts of Cu* and N*, DFT's layers rebuild the face or react, so their saturation is unsure, and a real face may go on reacting.", "rev-vdW-DF2": 0.0, "r²SCAN+rVV10": 0.0, "optB88-vdW": 0.0, "RPBE": 0.0}, {"member": "θ-CuAl₂(101)", "note": "Any metal from the precursor by itself grows at this compound face's rates, though it would soon cover the face, so such growth may be false. At 325 °C in r²SCAN+rVV10 the deposit rises in step with the precursor's dose, though the precursor alone deposits almost nothing. That run has only the shared steps, and may crowd the precursor's own O, N or Si differently, so either result may be false. As the precursor lands, a ligand already lets go of much of its hold on the metal, so its binding includes that, and its first barriers aren't those of the whole molecule. Whether a search finds such a form is partly chance, and can make similar precursors' binding differ by over 2 eV. The precursor's carbon has no sink in the model's main runs, so any that stays shuts the face, and limits the growth by assumption. A lack of deposition by the precursor alone, or a window's upper end, is therefore no sign that it's stable. In the other limit, if its carbon can also become graphite with no barrier, which may be too easy, the precursor alone first goes on depositing at 400 °C in rev-vdW-DF2. Only bare C atoms and chains become graphite, so any other fragments can jam the face, and delay that by over 100 K. Growth counts as self-limited at 250 to 300 °C in r²SCAN+rVV10, though it's unlimited at a lower temperature. Only thresholds tell the two apart, so it may still rise in step with the dose. At 50 to 75 °C in rev-vdW-DF2 the cycles don't settle, but swing, and their mean is given. Such swings need the model's uniform layer, and may not be real. Up to 400 °C the film is etched as CuI in only some functionals (350 to 400 °C in RPBE), so that may be their error. At 350 °C that gas's vapour pressure is about 1e-5 Pa in rev-vdW-DF2, 1e-9 Pa in r²SCAN+rVV10, 1e-6 Pa in optB88-vdW and 1e2 Pa in RPBE. Near or below the simulated amounts of Cu*, C*, I* and N*, DFT's layers rebuild the face or react, so their saturation is unsure, and a real face may go on reacting.", "rev-vdW-DF2": 0.0, "r²SCAN+rVV10": 0.0, "optB88-vdW": 0.0, "RPBE": 0.0}], "agreement": {"margin": 25.0, "all methods but RPBE": {"on_each_member's_sign": {"agree": 0, "disagree": 0, "too_close_to_tell": 3}, "on_each_pair's_order": {"agree": 0, "disagree": 0, "too_close_to_tell": 3}}, "all methods": {"on_each_member's_sign": {"agree": 0, "disagree": 0, "too_close_to_tell": 3}, "on_each_pair's_order": {"agree": 0, "disagree": 0, "too_close_to_tell": 3}}, "r²SCAN+rVV10 against rev-vdW-DF2": {"on_each_member's_sign": {"agree": 0, "disagree": 0, "too_close_to_tell": 3}, "on_each_pair's_order": {"agree": 0, "disagree": 0, "too_close_to_tell": 3}, "mean_difference": 0.0, "mean_absolute_difference_as_percent_of_the_mean_size": null, "mean_absolute_difference_in_changes_between_members_as_percent_of_their_mean_size": null}, "optB88-vdW against rev-vdW-DF2": {"on_each_member's_sign": {"agree": 0, "disagree": 0, "too_close_to_tell": 3}, "on_each_pair's_order": {"agree": 0, "disagree": 0, "too_close_to_tell": 3}, "mean_difference": 0.0, "mean_absolute_difference_as_percent_of_the_mean_size": null, "mean_absolute_difference_in_changes_between_members_as_percent_of_their_mean_size": null}, "RPBE against rev-vdW-DF2": {"on_each_member's_sign": {"agree": 0, "disagree": 0, "too_close_to_tell": 3}, "on_each_pair's_order": {"agree": 0, "disagree": 0, "too_close_to_tell": 3}, "mean_difference": 0.0, "mean_absolute_difference_as_percent_of_the_mean_size": null, "mean_absolute_difference_in_changes_between_members_as_percent_of_their_mean_size": null}}}]}